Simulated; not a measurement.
{"material": "Pa-3 PdSb₂(110) on Imma MgB₇(011)", "family": "metals on semiconductors and insulators", "design": {"substrate": "MgB7", "film": "PdSb2", "fit": 1}, "method": "One abrupt interface between two stoichiometric slabs in vacuum, at 0 K, with the film strained to the substrate. Indices are on the axes of each space group's standard setting. Each crystal was relaxed beforehand in r²SCAN+rVV10 in VASP. The learned potential PET-MAD ranked its faces and endings, and with D3 chose the arrangement, and but for magnetic metals and some other magnets set the film's thinning and inner displacements and each slab's far face, which DFT holds as they are. r²SCAN+rVV10 in our DFT code (PAW, 480 eV, dipole correction) relaxed up to 6 Å on each side of the interface, and the same atoms of each slab alone, for up to three pairs of endings. The values are those of the pair with the highest work of separation less the cost of its two cuts, which is the potential's less what the bare slabs gain in DFT. Band edges are those of the unstrained bulk crystals in HSE06, plus any spin–orbit shift from r²SCAN in VASP, lined up by the atoms' potentials in each slab's middle, and followed to the interface along any field there.", "check_against_measurements": {"summary": "The barriers were compared with published measurements on 249 pairs, whatever face was measured and with a pair's two barriers related by its measured gap, and were 0.45 eV off for electrons and 0.53 for holes (root mean square), with the largest misses on wide gaps. Their differences between two substrates under one metal beat predicting none, though for electrons only narrowly without the gaps of over 5 eV, but those between two metals on one substrate didn't: they were 0.44 eV off against 0.38, though 70% of those measured at 0.2 eV or more had the right sign. The works were compared with those of 62 pairs, mostly from liquid drops on ceramics or glass and then raised by 28% (the median by which the solid metals' calculated surface energies exceed their liquids' measured surface tensions), and were 0.76 J/m² too high on average, most of all on nitrides, SiC and diamond, and their differences were worse than predicting none (1.04 against 0.54 J/m²). The dipole is unchecked. Where two metals' barriers were calculated to differ by 0.65 eV or more, the measured difference was typically a third of that, so a ranking of metals is the calculation's, and may not hold in real contacts. The 25 electron barriers that were calculated at 0.6 eV or less, with 1.5 eV or more for holes, were 0.5 eV too low on average. About a fifth of the library was added after this comparison: most of its magnets, ordered alloys and semimetals, every crystal of over 24 atoms, and those with Pr, Nd or a noble gas. Eleven electron barriers with those metals, seven of them Cr's, were then 0.77 eV off, or 0.43 without Cr on BN, which was 2.2 eV too low. Three more were stopped unfinished.", "properties": {"electron barrier": {"bar": "missed, with an error in a change of substrate of 0.63 eV, against a bar of 0.40 and 1.31 for predicting no change", "least_change_taken_as_resolved": "0.65 eV"}, "hole barrier": {"bar": "missed, with an error in a change of substrate of 0.80 eV, against a bar of 0.40 and 1.71 for predicting no change", "least_change_taken_as_resolved": "0.8 eV"}}, "failed": {"a barrier's change between two metals on one substrate": "an error of 0.44 eV, against a bar of 0.40 and 0.38 for predicting no change", "work of separation": "an error in a change of 1.04 J/m², against a bar of 0.45 and 0.54 for predicting no change"}}, "known_limit": "Against measurements of liquid metals on crystals with a gap, this method's works of separation did worse than predicting no change. They are those of ideal, clean faces, and can be many times the measured ones, above all on diamond, SiC and nitrides. Our DFT code often warns that a k-mesh, which is shifted off Γ, lacks the crystal's symmetry. For 107 bulk crystals with that warning, the HSE06 gaps were within 0.1 eV of VASP's. Its effect on the slabs is untested.", "warnings": ["Only those faces of MgB₇ that have small cells were tried, so it may have one of lower energy.", "Nothing tests how far the two crystals would react in time, or whether this interface could be grown. Other faces, endings or oxygen contents can give very different values."], "caution": "Some of these results are doubtful; see the notes after them.", "substrate": {"formula": "MgB7", "space_group": "Imma", "lattice_lengths_A": [5.954, 10.416, 8.092], "face": "(011)", "cells_in_the_ending": 1, "outer_planes_before_relaxing": "MgB₅, B₄ at 1.1 Å, B at 1.3 Å, B at 2.0 Å", "on_the_relaxed_bare_face": "each element's outermost atom lies at a depth of 0.0 Å for B and 0.2 Å for Mg", "hse06_gap_eV": 2.15, "r2scan_rvv10_gap_without_spin_orbit_coupling_eV": 1.67, "spin_orbit_coupling_included": false, "bare_ionisation_energy_eV": 5.91, "bare_electron_affinity_eV": 3.76}, "film": {"formula": "PdSb2", "space_group": "Pa-3", "lattice_lengths_A": [6.495, 6.495, 6.495], "face": "(110)", "cells_in_the_ending": 1, "outer_planes_before_relaxing": "Pd₂Sb₂, Sb₂ at 1.1 Å, Pd₂Sb₂ at 2.3 Å", "on_the_relaxed_bare_face": "each element's outermost atom lies at a depth of 0.0 Å for Sb and 0.3 Å for Pd", "note": "The lattice lengths are the unstrained crystal's, and the bare levels the strained film's.", "bare_work_function_eV": 4.48}, "fit": "2 cells of PdSb₂(110) on 3 of MgB₇(011), with [1-11] along [31-1], in 117.8 Å² and 360 atoms; the film is strained by +1.5% and −2.8% in the plane and +1.0% along its normal", "values": {"electron_barrier_eV": 1.41, "hole_barrier_eV": 0.75, "work_of_separation_J_per_m2": 2.21, "shortest_distance_across_A": 2.16, "interface_dipole_eV": -0.68}, "standard_errors": {}, "definitions": {"electron_barrier_eV": "The substrate's conduction edge less the Fermi level.", "hole_barrier_eV": "The Fermi level less the substrate's valence edge.", "work_of_separation_J_per_m2": "The energy to part the interface into two relaxed slabs, with the film still strained.", "shortest_distance_across_A": "The shortest distance between an atom of the substrate and one of the film.", "interface_dipole_eV": "How far joining raises the film's levels against the substrate's, from where a common vacuum level puts them."}, "search": ["the learned potential PET-MAD, with D3's dispersion, relaxed 48 placings of 3 pairs of endings, and has a work of separation of 2.31 J/m² for this one", "MgB₇ ends, before relaxing and in one cell of its face, in MgB₅, B₄ at 1.1 Å, B at 1.3 Å, B at 2.0 Å", "PdSb₂ ends, before relaxing and in one cell of its face, in Pd₂Sb₂, Sb₂ at 1.1 Å, Pd₂Sb₂ at 2.3 Å"], "other_endings": ["in the same DFT with PdSb₂ ending in Sb, Pd₂Sb₂ at 1.2 Å, Sb₂ at 2.3 Å (the cut goes through a plane of Sb₂, and leaves it partly filled, with Sb), which ranks 0.21 J/m² behind: electron barrier 1.35 eV, hole barrier 0.80 eV, dipole −0.49 eV and work of separation 1.98 J/m², with a bare work function of 4.62 eV for PdSb₂ and Pd–B nearest across (its joined cell's furthest atom, of Pd, moved 1.45 Å; less sure, for states deep in a bare slab's gap and a rearranged joined cell)", "in the same DFT with PdSb₂ ending in Sb₂, Pd₂Sb₂ at 1.2 Å, Sb₂ at 2.3 Å, which ranks 0.48 J/m² behind: electron barrier 1.24 eV, hole barrier 0.91 eV, dipole −0.31 eV and work of separation 1.73 J/m², with a bare work function of 4.69 eV for PdSb₂ and Sb–B nearest across (its joined cell's furthest atom, of Sb, moved 0.71 Å; less sure, for states deep in a bare slab's gap)"], "bonding": "shortest distance across 2.16 Å (Pd–B, the film's atom first); contacts within 1.17 times their covalent radii and 0.7 Å of both atoms' shortest: Pd–B 5.9 per nm² at 2.16–2.58 Å, Sb–B 7.6 per nm² at 2.25–2.56 Å, Pd–Mg 2.5 per nm² at 2.61–2.91 Å, Sb–Mg 1.7 per nm² at 3.02–3.10 Å", "structure": {"cell_A": [[8.932, 6.595, 0.0], [-8.932, 6.595, 0.0], [0.0, 0.0, 46.08]], "symbols": "B B Mg B B B B B B B B B B B B Mg Mg B B B B B B B B B B B B Mg B B B B Mg B B B B B B B B B B B B Mg Mg B B B B B B B B B B B B Mg B B B B Mg B B B B B B B B B B B B Mg Mg B B B B B B B B B B B B Mg B B B B Mg B B B B B B B B B B B B Mg Mg B B B B B B B B B B B B Mg B B B B Mg B B B B B B B B B B B B Mg Mg B B B B B B B B B B B B Mg B B B B Mg B B B B B B B B B B B B Mg Mg B B B B B B B B B B B B Mg B B B B Mg B B B B B B B B B B B B Mg Mg B B B B B B B B B B B B Mg B B B B Mg B B B B B B B B B B B B Mg Mg B B B B B B B B B B B B Mg B B B B Mg B B B B B B B B B B B B Mg Mg B B B B B B B B B B B B Mg B B Sb Sb Pd Pd Sb Sb Sb Sb Pd Pd Sb Sb Sb Sb Pd Pd Sb Sb Sb Sb Pd Pd Sb Sb Sb Sb Pd Pd Sb Sb Sb Sb Pd Pd Sb Sb Sb Sb Pd Pd Sb Sb Sb Sb Pd Pd Sb Sb Sb Sb Pd Pd Sb Sb Sb Sb Pd Pd Sb Sb Sb Sb Pd Pd Sb Sb Sb Sb Pd Pd Sb Sb", "substrate_atoms": 288, "positions_from_the_learned_potential_A": [[0.85, 8.77, 6.89], [-0.85, 8.77, 6.9], [0.02, 11.01, 7.04], [-1.38, 7.0, 6.94], [1.38, 7.01, 6.94], [-5.96, 5.99, 7.18], [2.98, 6.88, 7.47], [0.0, 7.6, 7.82], [3.89, 9.58, 7.87], [2.07, 9.58, 7.87], [-5.95, 4.53, 8.11], [2.98, 8.31, 8.69], [-4.5, 4.09, 9.15], [1.53, 10.69, 9.15], [0.0, 11.46, 9.28], [-7.47, 6.51, 9.24], [-4.44, 6.5, 9.24], [0.0, 8.07, 9.58], [1.51, 8.96, 9.54], [-1.51, 8.96, 9.54], [-5.95, 4.81, 9.96], [2.98, 8.57, 10.53], [2.06, 10.12, 10.8], [3.9, 10.12, 10.8], [-0.0, 12.15, 10.89], [-5.95, 6.39, 10.84], [2.98, 7.23, 11.62], [-7.46, 6.16, 11.74], [-4.45, 6.16, 11.74], [0.0, 8.47, 11.79], [-0.93, 11.0, 11.89], [0.93, 11.0, 11.89], [-2.05, 7.08, 13.16], [2.05, 7.08, 13.16], [2.98, 9.61, 13.26], [-4.45, 5.32, 13.31], [1.47, 11.92, 13.31], [0.0, 10.85, 13.43], [-5.95, 5.15, 14.17], [0.0, 12.53, 14.18], [0.93, 7.94, 14.27], [-0.93, 7.94, 14.27], [0.0, 9.47, 14.5], [0.0, 6.67, 15.12], [1.47, 9.09, 15.51], [-1.47, 9.09, 15.51], [2.98, 9.96, 15.55], [-4.47, 4.93, 15.72], [1.49, 11.52, 15.72], [0.0, 13.08, 15.89], [-1.47, 7.36, 15.94], [1.47, 7.36, 15.94], [0.0, 9.78, 16.32], [0.0, 6.98, 16.94], [-0.93, 8.51, 17.17], [0.93, 8.51, 17.17], [2.98, 10.51, 17.26], [0.0, 11.3, 17.27], [-5.95, 5.6, 18.01], [-4.48, 4.53, 18.13], [1.51, 11.13, 18.13], [2.98, 6.84, 18.18], [2.05, 9.37, 18.28], [3.9, 9.37, 18.28], [-5.03, 5.45, 19.55], [-6.88, 5.45, 19.55], [0.0, 7.98, 19.65], [1.51, 10.29, 19.7], [-4.48, 3.69, 19.7], [2.98, 9.22, 19.82], [0.0, 10.09, 20.59], [2.97, 10.9, 20.57], [-8.01, 6.33, 20.65], [-3.91, 6.34, 20.61], [2.97, 7.87, 20.88], [-0.0, 11.65, 21.5], [-1.51, 7.49, 21.86], [1.51, 7.48, 21.9], [0.0, 8.36, 21.94], [1.48, 9.93, 22.19], [-1.46, 9.95, 22.19], [-5.96, 4.9, 22.26], [-4.44, 5.76, 22.26], [-7.47, 5.75, 22.32], [2.97, 8.17, 22.7], [-0.0, 11.92, 23.32], [2.06, 6.89, 23.55], [-2.05, 6.89, 23.48], [0.02, 8.86, 23.78], [2.99, 9.66, 23.77], [-0.0, 10.52, 24.4], [1.47, 9.49, 24.6], [-1.44, 9.46, 24.55], [-5.85, 5.39, 24.5], [-0.92, 7.64, 24.61], [0.95, 7.65, 24.67], [-5.1, 8.77, 6.89], [2.13, 2.18, 6.9], [3.0, 4.42, 7.04], [-7.33, 7.0, 6.94], [-4.57, 7.01, 6.94], [5.95, 5.99, 7.18], [-2.98, 6.88, 7.47], [-5.95, 7.6, 7.82], [-2.07, 9.58, 7.87], [-3.89, 9.58, 7.87], [5.96, 4.53, 8.11], [-2.98, 8.31, 8.69], [-1.53, 10.69, 9.15], [4.51, 4.1, 9.15], [2.98, 4.87, 9.28], [4.44, 6.51, 9.24], [7.47, 6.5, 9.24], [-5.95, 8.07, 9.58], [-4.44, 8.96, 9.54], [1.47, 2.37, 9.54], [5.96, 4.81, 9.96], [-2.98, 8.57, 10.53], [-3.9, 10.12, 10.8], [-2.06, 10.12, 10.8], [2.98, 5.56, 10.89], [5.95, 6.39, 10.84], [-2.98, 7.23, 11.62], [4.45, 6.16, 11.74], [7.46, 6.16, 11.74], [-5.95, 8.47, 11.79], [2.05, 4.41, 11.89], [3.9, 4.41, 11.89], [-8.0, 7.08, 13.16], [-3.9, 7.08, 13.16], [-2.98, 9.61, 13.26], [-1.47, 11.92, 13.31], [4.45, 5.32, 13.31], [2.98, 4.25, 13.43], [5.95, 5.15, 14.17], [2.98, 5.94, 14.18], [-5.03, 7.94, 14.27], [-6.88, 7.94, 14.27], [2.98, 2.88, 14.5], [-5.95, 6.67, 15.12], [-4.48, 9.09, 15.51], [1.51, 2.5, 15.51], [-2.98, 9.96, 15.55], [-1.49, 11.52, 15.72], [4.47, 4.93, 15.72], [2.98, 6.49, 15.89], [-7.43, 7.36, 15.94], [-4.48, 7.36, 15.94], [2.98, 3.19, 16.32], [-5.95, 6.98, 16.94], [2.05, 1.92, 17.17], [-5.03, 8.51, 17.17], [-2.98, 10.51, 17.26], [2.98, 4.71, 17.27], [5.95, 5.6, 18.01], [-1.51, 11.13, 18.13], [4.48, 4.53, 18.13], [-2.98, 6.84, 18.18], [-3.9, 9.37, 18.28], [-2.05, 9.37, 18.28], [6.88, 5.45, 19.55], [5.03, 5.45, 19.55], [-5.95, 7.98, 19.65], [4.48, 3.69, 19.7], [-1.51, 10.29, 19.7], [-2.98, 9.22, 19.82], [2.97, 3.49, 20.58], [-2.97, 10.9, 20.57], [3.89, 6.33, 20.62], [8.01, 6.32, 20.65], [-2.98, 7.87, 20.87], [2.97, 5.05, 21.48], [-7.47, 7.48, 21.9], [-4.44, 7.49, 21.86], [-5.97, 8.36, 21.92], [4.48, 3.32, 22.11], [1.47, 3.33, 22.17], [5.96, 4.89, 22.29], [7.46, 5.74, 22.32], [4.43, 5.75, 22.26], [-2.97, 8.15, 22.69], [2.98, 5.35, 23.32], [-3.9, 6.89, 23.5], [-7.99, 6.89, 23.56], [2.95, 2.29, 23.69], [-2.97, 9.7, 23.72], [3.0, 3.94, 24.36], [-4.53, 9.49, 24.45], [1.54, 2.92, 24.58], [5.24, 5.33, 24.48], [-6.85, 7.68, 24.66], [-5.05, 7.69, 24.56], [-2.13, 2.18, 6.89], [5.11, 8.77, 6.9], [-2.95, 4.42, 7.04], [4.58, 7.0, 6.94], [7.34, 7.01, 6.94], [-0.0, 5.99, 7.18], [0.0, 0.29, 7.47], [5.96, 7.6, 7.82], [0.91, 2.99, 7.87], [-0.91, 2.99, 7.87], [0.0, 4.53, 8.11], [-0.0, 1.72, 8.69], [1.45, 4.09, 9.15], [-1.45, 4.1, 9.15], [-2.98, 4.87, 9.28], [-1.51, 6.51, 9.24], [1.51, 6.5, 9.24], [5.96, 8.07, 9.58], [-1.47, 2.37, 9.54], [4.44, 8.96, 9.54], [0.0, 4.81, 9.96], [0.0, 1.98, 10.53], [-0.92, 3.52, 10.8], [0.92, 3.52, 10.8], [-2.98, 5.56, 10.89], [-0.0, 6.39, 10.84], [0.0, 0.64, 11.62], [-1.51, 6.16, 11.74], [1.51, 6.16, 11.74], [5.95, 8.47, 11.79], [-3.9, 4.41, 11.89], [-2.05, 4.41, 11.89], [3.9, 7.08, 13.16], [8.0, 7.08, 13.16], [0.0, 3.01, 13.26], [1.51, 5.32, 13.31], [-1.51, 5.32, 13.31], [-2.98, 4.25, 13.43], [0.0, 5.15, 14.17], [-2.98, 5.94, 14.18], [6.88, 7.94, 14.27], [5.03, 7.94, 14.27], [-2.98, 2.88, 14.5], [5.95, 6.67, 15.12], [-1.51, 2.5, 15.51], [4.48, 9.09, 15.51], [0.0, 3.37, 15.55], [1.49, 4.93, 15.72], [-1.49, 4.93, 15.72], [-2.98, 6.49, 15.89], [4.48, 7.36, 15.94], [7.43, 7.36, 15.94], [-2.98, 3.19, 16.32], [5.95, 6.98, 16.94], [5.03, 8.51, 17.17], [-2.05, 1.92, 17.17], [0.0, 3.92, 17.26], [-2.98, 4.71, 17.27], [0.0, 5.6, 18.01], [1.47, 4.53, 18.13], [-1.47, 4.53, 18.13], [0.0, 0.25, 18.18], [-0.93, 2.78, 18.28], [0.93, 2.78, 18.28], [0.93, 5.45, 19.55], [-0.93, 5.45, 19.55], [5.95, 7.98, 19.65], [-1.47, 3.69, 19.7], [1.47, 3.69, 19.7], [0.0, 2.62, 19.82], [-2.97, 3.48, 20.56], [0.0, 4.31, 20.57], [-2.05, 6.34, 20.61], [2.04, 6.33, 20.64], [-0.0, 1.27, 20.9], [-2.98, 5.06, 21.45], [4.44, 7.48, 21.86], [7.46, 7.47, 21.89], [5.95, 8.37, 21.86], [-1.47, 3.34, 22.14], [-4.49, 3.33, 22.11], [-0.0, 4.91, 22.25], [1.51, 5.76, 22.31], [-1.51, 5.75, 22.26], [-0.0, 1.56, 22.74], [-2.97, 5.35, 23.24], [8.04, 6.87, 23.56], [3.87, 6.91, 23.5], [-2.98, 2.29, 23.57], [-0.01, 3.04, 23.81], [-2.97, 3.93, 24.18], [-1.59, 2.9, 24.51], [4.57, 9.49, 24.48], [0.11, 5.33, 24.51], [5.04, 7.74, 24.47], [6.85, 7.76, 24.57], [-4.12, 9.89, 39.19], [6.23, 7.12, 39.08], [-0.53, 0.97, 37.7], [-4.85, 7.68, 37.74], [-1.57, 3.41, 37.75], [0.75, 11.87, 37.93], [1.78, 1.89, 36.77], [-4.93, 5.11, 36.96], [-2.76, 10.85, 35.47], [1.74, 10.91, 35.58], [7.29, 6.67, 35.5], [-3.88, 8.43, 35.43], [-0.47, 3.42, 34.34], [-7.22, 6.77, 34.48], [-5.01, 7.58, 33.2], [-0.54, 0.99, 33.2], [2.78, 3.44, 33.2], [-3.87, 5.13, 33.2], [6.15, 8.44, 32.02], [-0.54, 11.74, 32.06], [1.73, 10.86, 30.94], [-2.78, 10.86, 30.89], [-6.15, 6.74, 30.93], [0.54, 1.88, 30.87], [3.91, 3.43, 29.65], [6.16, 6.71, 29.74], [-0.55, 1.02, 28.54], [-5.19, 7.55, 28.58], [-1.56, 3.53, 28.57], [0.66, 11.81, 28.74], [1.58, 1.71, 26.89], [-5.26, 5.12, 27.37], [-2.42, 10.59, 26.31], [1.15, 10.86, 26.32], [8.04, 6.15, 26.22], [-3.96, 8.42, 26.49], [-4.12, 3.3, 39.19], [-2.7, 7.12, 39.08], [-0.53, 7.57, 37.7], [4.08, 7.68, 37.74], [-1.57, 10.0, 37.75], [0.75, 5.28, 37.93], [1.78, 8.49, 36.77], [4.0, 5.11, 36.96], [-2.76, 4.25, 35.47], [1.74, 4.32, 35.58], [-1.64, 6.67, 35.5], [5.05, 8.43, 35.43], [-0.47, 10.02, 34.34], [1.71, 6.77, 34.48], [3.92, 7.58, 33.2], [-0.54, 7.58, 33.2], [2.78, 10.04, 33.2], [5.06, 5.13, 33.2], [-2.78, 8.44, 32.02], [-0.54, 5.14, 32.06], [1.71, 4.3, 30.86], [-2.79, 4.28, 30.86], [2.85, 6.72, 30.86], [0.59, 8.41, 30.88], [3.89, 10.0, 29.64], [-2.84, 6.71, 29.74], [-0.49, 7.54, 28.58], [3.88, 7.56, 28.51], [-1.5, 9.97, 28.7], [0.77, 5.15, 28.47], [1.57, 8.24, 26.87], [4.21, 5.16, 27.37], [-2.85, 4.22, 26.3], [1.98, 4.25, 26.3], [-1.77, 6.68, 26.47], [5.46, 8.34, 26.58]], "relaxed_positions_A": [[0.85, 8.77, 6.89], [-0.85, 8.77, 6.9], [0.02, 11.01, 7.04], [-1.38, 7.0, 6.94], [1.38, 7.01, 6.94], [-5.96, 5.99, 7.18], [2.98, 6.88, 7.47], [0.0, 7.6, 7.82], [3.89, 9.58, 7.87], [2.07, 9.58, 7.87], [-5.95, 4.53, 8.11], [2.98, 8.31, 8.69], [-4.5, 4.09, 9.15], [1.53, 10.69, 9.15], [0.0, 11.46, 9.28], [-7.47, 6.51, 9.24], [-4.44, 6.5, 9.24], [0.0, 8.07, 9.58], [1.51, 8.96, 9.54], [-1.51, 8.96, 9.54], [-5.95, 4.81, 9.96], [2.98, 8.57, 10.53], [2.06, 10.12, 10.8], [3.9, 10.12, 10.8], [-0.0, 12.15, 10.89], [-5.95, 6.39, 10.84], [2.98, 7.23, 11.62], [-7.46, 6.16, 11.74], [-4.45, 6.16, 11.74], [0.0, 8.47, 11.79], [-0.93, 11.0, 11.89], [0.93, 11.0, 11.89], [-2.05, 7.08, 13.16], [2.05, 7.08, 13.16], [2.98, 9.61, 13.26], [-4.45, 5.32, 13.31], [1.47, 11.92, 13.31], [0.0, 10.85, 13.43], [-5.95, 5.15, 14.17], [0.0, 12.53, 14.18], [0.93, 7.94, 14.27], [-0.93, 7.94, 14.27], [0.0, 9.47, 14.5], [0.0, 6.67, 15.12], [1.47, 9.09, 15.51], [-1.47, 9.09, 15.51], [2.98, 9.96, 15.55], [-4.47, 4.93, 15.72], [1.49, 11.52, 15.72], [0.0, 13.08, 15.89], [-1.47, 7.36, 15.94], [1.47, 7.36, 15.94], [0.0, 9.78, 16.32], [0.0, 6.98, 16.94], [-0.93, 8.51, 17.17], [0.93, 8.51, 17.17], [2.98, 10.51, 17.26], [0.0, 11.3, 17.27], [-5.95, 5.6, 18.01], [-4.48, 4.53, 18.13], [1.51, 11.13, 18.13], [2.98, 6.84, 18.18], [2.05, 9.37, 18.28], [3.9, 9.37, 18.28], [-5.03, 5.45, 19.55], [-6.88, 5.45, 19.55], [0.0, 7.98, 19.65], [1.51, 10.29, 19.7], [-4.48, 3.69, 19.7], [2.98, 9.22, 19.82], [0.01, 10.11, 20.59], [2.98, 10.89, 20.56], [-8.01, 6.33, 20.66], [-3.9, 6.34, 20.63], [2.97, 7.86, 20.88], [0.0, 11.64, 21.51], [-1.5, 7.49, 21.88], [1.51, 7.48, 21.91], [0.01, 8.34, 21.97], [1.49, 9.93, 22.21], [-1.46, 9.94, 22.2], [-5.95, 4.93, 22.22], [-4.43, 5.76, 22.29], [-7.47, 5.74, 22.32], [2.97, 8.14, 22.7], [-0.0, 11.9, 23.34], [2.07, 6.87, 23.56], [-2.03, 6.86, 23.51], [0.05, 8.81, 23.81], [2.99, 9.58, 23.83], [0.02, 10.48, 24.4], [1.47, 9.47, 24.63], [-1.4, 9.38, 24.59], [-5.92, 5.33, 24.48], [-0.89, 7.59, 24.63], [0.96, 7.59, 24.7], [-5.1, 8.77, 6.89], [2.13, 2.18, 6.9], [3.0, 4.42, 7.04], [-7.33, 7.0, 6.94], [-4.57, 7.01, 6.94], [5.95, 5.99, 7.18], [-2.98, 6.88, 7.47], [-5.95, 7.6, 7.82], [-2.07, 9.58, 7.87], [-3.89, 9.58, 7.87], [5.96, 4.53, 8.11], [-2.98, 8.31, 8.69], [-1.53, 10.69, 9.15], [4.51, 4.1, 9.15], [2.98, 4.87, 9.28], [4.44, 6.51, 9.24], [7.47, 6.5, 9.24], [-5.95, 8.07, 9.58], [-4.44, 8.96, 9.54], [1.47, 2.37, 9.54], [5.96, 4.81, 9.96], [-2.98, 8.57, 10.53], [-3.9, 10.12, 10.8], [-2.06, 10.12, 10.8], [2.98, 5.56, 10.89], [5.95, 6.39, 10.84], [-2.98, 7.23, 11.62], [4.45, 6.16, 11.74], [7.46, 6.16, 11.74], [-5.95, 8.47, 11.79], [2.05, 4.41, 11.89], [3.9, 4.41, 11.89], [-8.0, 7.08, 13.16], [-3.9, 7.08, 13.16], [-2.98, 9.61, 13.26], [-1.47, 11.92, 13.31], [4.45, 5.32, 13.31], [2.98, 4.25, 13.43], [5.95, 5.15, 14.17], [2.98, 5.94, 14.18], [-5.03, 7.94, 14.27], [-6.88, 7.94, 14.27], [2.98, 2.88, 14.5], [-5.95, 6.67, 15.12], [-4.48, 9.09, 15.51], [1.51, 2.5, 15.51], [-2.98, 9.96, 15.55], [-1.49, 11.52, 15.72], [4.47, 4.93, 15.72], [2.98, 6.49, 15.89], [-7.43, 7.36, 15.94], [-4.48, 7.36, 15.94], [2.98, 3.19, 16.32], [-5.95, 6.98, 16.94], [2.05, 1.92, 17.17], [-5.03, 8.51, 17.17], [-2.98, 10.51, 17.26], [2.98, 4.71, 17.27], [5.95, 5.6, 18.01], [-1.51, 11.13, 18.13], [4.48, 4.53, 18.13], [-2.98, 6.84, 18.18], [-3.9, 9.37, 18.28], [-2.05, 9.37, 18.28], [6.88, 5.45, 19.55], [5.03, 5.45, 19.55], [-5.95, 7.98, 19.65], [4.48, 3.69, 19.7], [-1.51, 10.29, 19.7], [-2.98, 9.22, 19.82], [2.97, 3.51, 20.58], [-2.97, 10.89, 20.57], [3.9, 6.32, 20.63], [8.01, 6.32, 20.66], [-2.97, 7.87, 20.88], [2.97, 5.04, 21.49], [-7.47, 7.47, 21.92], [-4.44, 7.48, 21.89], [-5.96, 8.35, 21.96], [4.48, 3.31, 22.13], [1.47, 3.33, 22.21], [5.96, 4.9, 22.26], [7.46, 5.74, 22.32], [4.43, 5.75, 22.27], [-2.96, 8.13, 22.72], [2.98, 5.34, 23.33], [-3.88, 6.87, 23.54], [-8.0, 6.86, 23.58], [2.95, 2.26, 23.74], [-2.96, 9.67, 23.82], [3.0, 3.93, 24.42], [-4.55, 9.46, 24.51], [1.55, 2.91, 24.61], [5.3, 5.32, 24.46], [-6.84, 7.64, 24.69], [-5.05, 7.67, 24.59], [-2.13, 2.18, 6.89], [5.11, 8.77, 6.9], [-2.95, 4.42, 7.04], [4.58, 7.0, 6.94], [7.34, 7.01, 6.94], [-0.0, 5.99, 7.18], [0.0, 0.29, 7.47], [5.96, 7.6, 7.82], [0.91, 2.99, 7.87], [-0.91, 2.99, 7.87], [0.0, 4.53, 8.11], [-0.0, 1.72, 8.69], [1.45, 4.09, 9.15], [-1.45, 4.1, 9.15], [-2.98, 4.87, 9.28], [-1.51, 6.51, 9.24], [1.51, 6.5, 9.24], [5.96, 8.07, 9.58], [-1.47, 2.37, 9.54], [4.44, 8.96, 9.54], [0.0, 4.81, 9.96], [0.0, 1.98, 10.53], [-0.92, 3.52, 10.8], [0.92, 3.52, 10.8], [-2.98, 5.56, 10.89], [-0.0, 6.39, 10.84], [0.0, 0.64, 11.62], [-1.51, 6.16, 11.74], [1.51, 6.16, 11.74], [5.95, 8.47, 11.79], [-3.9, 4.41, 11.89], [-2.05, 4.41, 11.89], [3.9, 7.08, 13.16], [8.0, 7.08, 13.16], [0.0, 3.01, 13.26], [1.51, 5.32, 13.31], [-1.51, 5.32, 13.31], [-2.98, 4.25, 13.43], [0.0, 5.15, 14.17], [-2.98, 5.94, 14.18], [6.88, 7.94, 14.27], [5.03, 7.94, 14.27], [-2.98, 2.88, 14.5], [5.95, 6.67, 15.12], [-1.51, 2.5, 15.51], [4.48, 9.09, 15.51], [0.0, 3.37, 15.55], [1.49, 4.93, 15.72], [-1.49, 4.93, 15.72], [-2.98, 6.49, 15.89], [4.48, 7.36, 15.94], [7.43, 7.36, 15.94], [-2.98, 3.19, 16.32], [5.95, 6.98, 16.94], [5.03, 8.51, 17.17], [-2.05, 1.92, 17.17], [0.0, 3.92, 17.26], [-2.98, 4.71, 17.27], [0.0, 5.6, 18.01], [1.47, 4.53, 18.13], [-1.47, 4.53, 18.13], [0.0, 0.25, 18.18], [-0.93, 2.78, 18.28], [0.93, 2.78, 18.28], [0.93, 5.45, 19.55], [-0.93, 5.45, 19.55], [5.95, 7.98, 19.65], [-1.47, 3.69, 19.7], [1.47, 3.69, 19.7], [0.0, 2.62, 19.82], [-2.97, 3.51, 20.57], [0.0, 4.29, 20.56], [-2.05, 6.34, 20.62], [2.05, 6.32, 20.65], [-0.0, 1.26, 20.9], [-2.97, 5.06, 21.47], [4.44, 7.48, 21.86], [7.46, 7.47, 21.91], [5.96, 8.35, 21.92], [-1.47, 3.34, 22.18], [-4.48, 3.34, 22.15], [0.0, 4.94, 22.19], [1.52, 5.75, 22.31], [-1.51, 5.75, 22.27], [0.0, 1.53, 22.75], [-2.97, 5.34, 23.27], [8.04, 6.84, 23.56], [3.87, 6.89, 23.51], [-2.97, 2.28, 23.63], [-0.01, 2.95, 23.88], [-2.95, 3.92, 24.25], [-1.58, 2.88, 24.57], [4.56, 9.45, 24.51], [0.02, 5.27, 24.45], [5.06, 7.69, 24.49], [6.84, 7.71, 24.64], [-4.1, 9.88, 39.29], [6.25, 7.1, 39.18], [-0.51, 0.96, 37.8], [-4.82, 7.67, 37.84], [-1.55, 3.39, 37.85], [0.77, 11.86, 38.04], [1.8, 1.88, 36.87], [-4.9, 5.09, 37.07], [-2.74, 10.83, 35.58], [1.76, 10.9, 35.68], [7.31, 6.66, 35.6], [-3.86, 8.41, 35.53], [-0.45, 3.41, 34.44], [-7.2, 6.76, 34.58], [-4.99, 7.57, 33.3], [-0.52, 0.97, 33.3], [2.81, 3.43, 33.3], [-3.85, 5.11, 33.3], [6.18, 8.43, 32.12], [-0.51, 11.72, 32.17], [1.74, 10.86, 31.04], [-2.75, 10.85, 30.95], [-6.12, 6.75, 31.05], [0.57, 1.88, 30.98], [3.93, 3.47, 29.68], [6.19, 6.7, 29.84], [-0.53, 1.01, 28.67], [-5.17, 7.55, 28.69], [-1.59, 3.49, 28.68], [0.67, 11.77, 28.84], [1.59, 1.69, 26.96], [-5.26, 5.17, 27.42], [-2.31, 10.56, 26.26], [1.08, 10.86, 26.37], [8.03, 6.26, 26.36], [-3.96, 8.44, 26.59], [-4.1, 3.28, 39.29], [-2.68, 7.1, 39.18], [-0.51, 7.56, 37.8], [4.11, 7.67, 37.84], [-1.55, 9.99, 37.85], [0.77, 5.26, 38.04], [1.8, 8.47, 36.87], [4.03, 5.09, 37.07], [-2.74, 4.24, 35.58], [1.76, 4.3, 35.68], [-1.62, 6.66, 35.6], [5.07, 8.41, 35.53], [-0.45, 10.0, 34.44], [1.73, 6.76, 34.58], [3.95, 7.57, 33.3], [-0.52, 7.57, 33.3], [2.81, 10.02, 33.3], [5.09, 5.11, 33.3], [-2.76, 8.43, 32.12], [-0.51, 5.13, 32.17], [1.75, 4.31, 30.96], [-2.77, 4.27, 30.96], [2.88, 6.75, 30.95], [0.61, 8.39, 30.96], [3.9, 10.03, 29.72], [-2.83, 6.69, 29.85], [-0.49, 7.52, 28.67], [3.95, 7.56, 28.61], [-1.49, 9.97, 28.73], [0.73, 5.09, 28.61], [1.58, 8.21, 26.95], [4.18, 5.22, 27.35], [-2.78, 4.26, 26.38], [1.92, 4.24, 26.39], [-1.76, 6.72, 26.54], [5.35, 8.43, 26.59]], "largest_force_eV_per_A": 0.048}, "notes_on_the_results": {"warnings": ["Alone, the slab of MgB₇ has states deep in its gap, as a face that isn't fully reconstructed does. Its bare levels, the dipole and the work may therefore be far from a real surface's, and so may the line-up where the crystals hardly bond.", "Alone, the slab of PdSb₂ has rearranged, moving an atom of Sb by 1.2 Å. Its bare levels are that slab's, and the work is measured against it."]}, "run_times": ["structure search with the learned potential PET-MAD and D3 (360 atoms): 1,070 s on 16 vCPUs (AMD EPYC).", "r²SCAN+rVV10 potentials and edges of a bulk crystal in our DFT code (32 atoms): 11 s on 16 vCPUs (Intel Xeon).", "HSE06 band edges of a bulk crystal in our DFT code (32 atoms): 22 s on 16 vCPUs (Intel Xeon).", "r²SCAN+rVV10 relaxation of a slab in our DFT code, 7 runs (72 to 360 atoms): 171 to 1,579 s each on 16 vCPUs (Intel Xeon).", "r²SCAN+rVV10 single point of a slab in our DFT code, 3 runs (360 atoms): 786 to 1,131 s each on 60 vCPUs (Intel Xeon).", "r²SCAN+rVV10 single point of a slab in our DFT code, 4 runs (72 to 288 atoms): 167 to 525 s each on 16 vCPUs (Intel Xeon)."]}